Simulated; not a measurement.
{"reaction": "Pt(MeCp)(CH3)3 + H → Pt(cyclo[C(CH2)CHCHCHCH])(CH3)3 + H2", "what": "Abstraction in the gas: H takes H from C.", "abbreviations": {"MeCp": "methylcyclopentadienyl, C6H7"}, "about": "One reaction of two uncharged molecules in the gas. The first is a precursor for atomic layer or chemical vapour deposition, a fragment of one or the product of its earlier exchanges, and the other a co-reactant, etchant, by-product or radical that it may meet. Such reactions run where doses overlap, and are only analogues of those on a surface. The reaction was listed by rule, so the same pair may react faster in another way, and its molecules may never have been made. Each is taken as a monomer, though some, such as BH3 and many of Al's, dimerise. Formulas show which atoms are joined, and no multiple bonds.", "method": {"program": "PySCF 2.15.1, in Gaussian basis sets with density fitting. Elements beyond Kr have scalar-relativistic core potentials, and lighter ones no relativity.", "search": "The learned potential OrbMol-v2 searched each molecule's shapes, conformers and spins. It sought the path from random guesses with the bonds half made, and by drawing the free molecules together, and followed each saddle down on both sides. Isomers of one complex are taken to interconvert freely.", "structures": "The lowest few forms of each molecule and the lowest path's saddles were relaxed in ωB97X-D3(BJ), in def2-TZVP with def2-SVP on C and H. So were that path's intermediates, and the reactants' complex and the deepest one where the potential binds them by over 34 kJ/mol, in one whole spin. That functional also gave the harmonic vibrations (by finite differences), the dipoles, the Mayer bond orders and the Hirshfeld charges, whose free atoms are spherical, spin-restricted Hartree–Fock ones.", "energies": "Single points on those structures in def2-TZVPD, with no counterpoise correction. ωB97M-V is the main method, and each molecule has the spin that is lowest in it. Open shells are unrestricted, and so is a singlet saddle, pair's complex or molecule with a partly filled d shell, where ωB97X-D3(BJ) finds that lower. Those states were tested for stability only in that functional, from which the others start. The d⁰ molecules of Cr, Ru and Os were tested too, unless a doubt says otherwise, but are taken as open shells only where all four functionals prefer that by 8 kJ/mol or more, since exact exchange favours it. Other singlet molecules are restricted and untested. r²SCAN has no exact exchange, and usually puts barriers too low. Spin–orbit coupling is left out, but for the levels of free O, OH and halogen atoms, which are from separate first-order PBE0 runs in our DFT code.", "thermal_terms": "Ideal gases at 1 bar, of rigid rotors with unscaled harmonic vibrations, each in one conformer. The entropy of modes under about 100 cm⁻¹ is damped by Grimme's formula. All the methods share these terms.", "rates": "Transition-state theory from the free reactants over each saddle, with Eckart's tunnelling. That is in series with their meeting, as hard spheres 5 Å across, and with the products' parting, by detailed balance with such a meeting (or for a single product, with its falling apart at kT/h). They're forward rates, in the limit of high pressure, with any complex in a steady state. An error of 10 kJ/mol changes one eightfold at 300 °C. The shared entropies' error can be tenfold too, and isn't in the spread."}, "known_errors": ["Against measurements on small molecules, ωB97M-V missed three of our five marks. Its reaction enthalpies are off by 7 kJ/mol on average (8%) in 27 cases with no transition metal, which passed, and by 20 (24%) in 14 with one, which missed. Its 16 rates of abstraction are off threefold on average, which passed. Its 12 other rates are off twentyfold, and their changes between like cases by 106%, which missed. The worst are its only two of transition metals: Ti(NMe2)4 with NH3 is ten million times too slow, for no known reason, and Fe(CO)4 with H2, which changes spin, 20,000 times too fast. Its 20 activation energies are off by 7 kJ/mol (42%), which missed. In that order CCSD(T), which lacks that Ti case, is off by 6%, 16%, elevenfold, eightfold and 21%. Four more cases have no calculated rate. Nearly all the rates are of silanes and germanes, and none is of Mo, W, Ru, Rh or Ir, nor of an exchange between centres, a silylation, an addition to an oxo or a transfer of O.", "In 47 random cases with a rate, most of them small, a separate search from other random starts gave one over ten times higher in 1 (2%), by 300,000 times, and over ten times lower in 2.", "DFT refines only the potential's lowest saddle for a stage, unless that fails. "], "molecules": {"Pt(MeCp)(CH3)3": {"spin": "singlet", "reacting_bonds": ["C–H 1.10 Å, order 0.95"], "charges_e": ["Pt +0.49", "C -0.11"], "dipole_D": 1.75, "symmetry_number": 1}, "H": {"spin": "doublet", "dipole_D": 0.0, "symmetry_number": 1}, "Pt(cyclo[C(CH2)CHCHCHCH])(CH3)3": {"spin": "doublet", "charges_e": ["Pt +0.49"], "dipole_D": 1.18, "symmetry_number": 1}, "H2": {"spin": "singlet", "reacting_bonds": ["H–H 0.76 Å, order 1.00"], "dipole_D": 0.0, "symmetry_number": 2}}, "reaction_enthalpy_at_298_K_kJ_mol": {"ωB97M-V": -44.1, "PW6B95-D3(BJ)": -53.9, "PBE0-D3(BJ)": -45.3, "r²SCAN-D4": -68.0, "range": "23.9 kJ/mol, 45% of their mean size", "signs": "agree"}, "of_which_zero_point_kJ_mol": -9.1, "reaction_entropy_at_298_K_J_mol_K": 17.7, "ωB97M-V_reaction_free_energy_at_1_bar_kJ_mol": {"100 °C": -51.2, "200 °C": -53.9, "300 °C": -56.8, "400 °C": -59.9}, "paths": [{"whole_spin": "doublet", "tries": 208, "path": "The lowest found. A lower one may exist.", "stages": [{"saddle_between": "the reactants' complex and the products' complex, by descents on the potential, whose saddle is like this one", "imaginary_mode_cm-1": "1534i", "enthalpy_over_the_free_reactants_at_298_K_kJ_mol": {"ωB97M-V": 27.6, "PW6B95-D3(BJ)": 16.2, "PBE0-D3(BJ)": 12.5, "r²SCAN-D4": -5.7, "range": "33.3 kJ/mol, 215% of their mean size", "signs": "differ"}, "of_which_zero_point_kJ_mol": -6.1, "entropy_at_298_K_J_mol_K": -90.1, "parting": ["C–H 1.32 Å, order 0.51"], "forming": ["H–H 0.97 Å, order 0.48"], "charge_on_the_first_reactants_atoms_e": 0.03, "spin_on_them": 0.55, "structure_Å": "Pt 0.00 0.00 0.00; C 0.15 -0.52 -1.98; H 0.46 -1.57 -2.06; H -0.83 -0.39 -2.46; H 0.89 0.10 -2.51; C 2.02 -0.31 0.08; H 2.22 -1.39 0.24; H 2.45 0.26 0.92; H 2.53 -0.01 -0.85; C 0.47 1.90 -0.61; H 0.63 2.52 0.29; H -0.37 2.31 -1.18; H 1.38 1.93 -1.23; C -1.95 2.04 1.87; H -2.94 2.03 2.75; H -2.38 2.62 1.04; H -1.17 2.58 2.41; C -1.64 0.64 1.55; C -0.67 -0.18 2.22; H -0.05 0.13 3.05; C -0.72 -1.49 1.63; H -0.11 -2.35 1.92; C -1.69 -1.48 0.60; H -1.95 -2.32 -0.05; C -2.25 -0.16 0.53; H -3.05 0.17 -0.14; H -3.67 2.04 3.39"}], "lowest_complexes_found": [{"what": "the reactants' complex", "enthalpy_over_the_free_reactants_at_298_K_kJ_mol": {"ωB97M-V": 1.0, "PW6B95-D3(BJ)": 0.8, "PBE0-D3(BJ)": 0.6, "r²SCAN-D4": 0.6, "range": "0.4 kJ/mol, of values near zero", "signs": "too near zero to tell"}, "entropy_at_298_K_J_mol_K": -47.1, "parting": ["C–H 1.10 Å, order 0.95"], "forming": ["H–H 3.26 Å, order 0.00"], "charge_on_the_first_reactants_atoms_e": 0.0, "spin_on_them": 0.01}]}], "rates": {"°C": [100, 200, 300, 400], "log10_rate_constant_cm3_per_molecule_and_s": {"ωB97M-V": [-14.3, -13.5, -13.0, -12.5], "PW6B95-D3(BJ)": [-12.8, -12.3, -12.0, -11.7], "PBE0-D3(BJ)": [-12.3, -11.9, -11.6, -11.4], "r²SCAN-D4": [-10.3, -10.3, -10.2, -10.2], "range": [4.0, 3.2, 2.8, 2.3]}, "ωB97M-V_log10_chance_per_collision": [-5.6, -4.9, -4.4, -4.0], "ωB97M-V_limited_at_300_°C_by": "a saddle", "ωB97M-V_tunnelling_factor_at_the_highest_saddle": [5.0, 2.6, 1.9, 1.6]}, "run_times": ["search over shapes, conformers and spins, with the learned potential OrbMol-v2, 2 runs (25 to 26 atoms): 103 to 144 s each on 16 vCPUs (AMD EPYC, Intel Xeon).", "ωB97X-D3(BJ) relaxations and vibrations, and single points in four functionals, in PySCF, 2 runs (25 to 26 atoms): 2,424 to 5,973 s each on 8 vCPUs (AMD EPYC, Intel Xeon).", "ωB97X-D3(BJ) relaxations and vibrations, and single points in four functionals, in PySCF, 2 runs (1 to 2 atoms): 3 to 8 s each on 4 vCPUs (AMD EPYC).", "search over shapes, conformers and spins, with the learned potential OrbMol-v2 (2 atoms): 12 s on 4 vCPUs (Intel Xeon).", "search for a reaction's path, with the learned potential OrbMol-v2, 2 runs (27 atoms): 581 to 1,134 s each on 16 vCPUs (AMD EPYC, Intel Xeon).", "ωB97X-D3(BJ) saddle search and vibrations, and single points in four functionals, in PySCF (27 atoms): 3,067 s on 8 vCPUs (AMD EPYC).", "ωB97X-D3(BJ) relaxation of a complex, its vibrations, and single points in four functionals, in PySCF (27 atoms): 3,392 s on 8 vCPUs (AMD EPYC)."]}